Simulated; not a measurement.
{"property": "how strain changes a point defect's energies", "host": "polar orthorhombic HfO2", "formula": "HfO2", "defect": "Sr on a site of Hf paired with Sr on a site of Hf", "symbol": "Sr_Hf–Sr_Hf", "method": "Plane-wave PAW DFT in our DFT code, in a supercell of 144 sites with one k-point away from Γ, Gaussian smearing of 0.01 eV and no symmetry, at 0 K and without vibrations, dispersion or spin–orbit coupling. Each charge starts from its own lowest site, structure and spin, which a search of many sites, rebonded shapes and random moves had found in r²SCAN and HSE06, without strain and with an older build. HSE06 relaxed the atoms to 0.005 eV/Å without strain, and to 0.01 at each strain of the series. DD-r²SCAN and r²SCAN each moved the atoms again, without strain. Each method has its own lattice and elastic constants, and its cutoff's middle is 510 eV in HSE06, 570 eV in DD-r²SCAN and 570 eV in r²SCAN. DD-r²SCAN is a dielectric-dependent global hybrid on r²SCAN, whose 21.2% of exact exchange is the inverse of r²SCAN's optical permittivity. Each relaxed cell was searched for lower electronic states, with an open shell's net spin held. A strained one starts from the unstrained structure and magnetic order, so another form may come lower under strain. Dipoles come from the stress less the perfect supercell's, averaged over the defect's own symmetry. Charged formation energies have Kumagai and Oba's correction, with r²SCAN's static permittivity and its slope in the strain. Their dipoles take the band edge's own slope, in place of the program's estimated offset.", "known_error": "Against measurements, and as a share of their mean size, HSE06 missed the volumes of 12 dopants in Si, Ge, GaAs and diamond by 20% on average, the pressure shifts of 16 levels in Si, Ge, GaAs and InP by 19%, and the traceless dipoles of 6 defects in Si and diamond by 26%, with every clear sign right. Most of those levels' shifts are largely the band's own. No other host was checked, and so no oxide or nitride.", "definitions": "Strain and stress are positive in tension. The conventional cell's a lies along x and its b in the plane of x and y, and tensors are listed as xx, yy, zz, yz, xz and xy. The elastic dipole is minus the formation energy's slope in the strain, with the atoms' chemical potentials fixed. The relaxation volume is that energy's slope in the pressure, where 1 Å³ is 6.24 meV/GPa. It's the crystal's change of volume at a fixed number of sites. An atom's listed neighbours are only its nearest, and may leave out bonds that are over about a tenth longer. A charged defect's values depend on where its electrons go, and have the Fermi level tied to the valence band's top unless they name the conduction band. Where a strain splits either edge, dipoles and slopes take its mean, while the series takes the highest valence state and the lowest conduction one. Under biaxial strain the crystal is a film on the named plane with a free face, and under uniaxial stress a bar along the named direction with free sides, both by linear elasticity. The values hold only for the printed form and its copies under the host's symmetry. Any form on an unlike site or along an unlike bond wasn't strained, though it can lie close in energy and have slopes of the other sign.", "notes": ["By the search it can also take the charge -4 and +2, at which it wasn't strained.", "All the methods share a supercell and k-point that needn't have the host's symmetry. Where an unpaired electron has nearly equal orbitals to choose from, that can pick one or turn the dipole."], "host_crystal": {"space_group": "Pca2_1", "a_b_c_Å": {"HSE06": [5.245, 5.034, 5.061], "DD-r²SCAN": [5.226, 5.017, 5.043], "r²SCAN": [5.246, 5.03, 5.059]}, "volume_per_atom_Å3": {"HSE06": 11.14, "DD-r²SCAN": 11.02, "r²SCAN": 11.12}, "bulk_modulus_GPa": {"HSE06": 222, "DD-r²SCAN": 235, "r²SCAN": 223}, "elastic_constants_in_HSE06_GPa": {"C11": 384, "C12": 146, "C13": 108, "C22": 425, "C23": 134, "C33": 416, "C44": 100, "C55": 93, "C66": 137}, "band_gap_eV": {"HSE06": 6.09, "DD-r²SCAN": 6.9, "r²SCAN": 4.94}, "gap_under_pressure_meV_per_GPa": {"HSE06": 8.8, "DD-r²SCAN": 11.3, "r²SCAN": 11.1}, "dipole_to_add_per_unit_charge_for_the_conduction_band_in_HSE06_eV": [-0.1, 2.9, 3.4, 0.0, 0.0, 0.0]}, "states": [{"charge": 0, "net_spin_μB": 2, "structure_in_HSE06": {"point_group_within_0.04_Å": "1", "in_words": "One Sr has 7 O at 2.31 to 2.57 Å, and lies on a site of Hf, which in the perfect crystal has 7 neighbours at a mean 2.15 Å. One Sr has 7 O at 2.31 to 2.49 Å, and lies on a site of Hf, which in the perfect crystal has 7 neighbours at a mean 2.15 Å. One O lies between the sites, with 1 O at 1.45 Å and 1 Hf at 2.10 Å. A site of O, which in the perfect crystal has 3 neighbours at a mean 2.10 Å, is empty, with 1 Sr at 1.96 Å, 1 Sr at 2.13 Å and 1 Hf at 2.34 Å from its middle. The host's other largest moves are O by 0.46 Å, O by 0.46 Å and O by 0.32 Å. The largest moments, in μB, are 0.57 on O, 0.48 on O, 0.42 on O and 0.32 on O.", "nearest_atoms_Å": ["Sr 0.68 -1.38 1.07", "Sr 0.45 1.16 -1.51", "O -1.03 -0.05 0.07", "O -2.44 -0.35 0.23", "Hf -1.90 1.52 1.16", "O -0.78 -2.54 2.42", "O 1.26 -0.90 -2.20", "O 1.90 2.34 -0.12", "O 2.54 -0.26 0.14", "O -0.80 2.71 -2.83", "O 2.09 2.33 -2.83", "O 1.35 -0.39 3.15", "O 2.04 -2.88 2.41", "O -0.81 2.70 -0.11", "O 1.97 -2.96 -0.29", "O -0.96 -2.66 -0.29", "O -1.70 0.10 -2.43", "O -3.86 -0.42 -2.22", "O 1.94 -2.77 -2.77"]}, "Bader_charges_and_volumes_in_HSE06": "Sr +1.62 e and 14.5 Å³; Sr +1.60 e and 14.3 Å³; O -0.77 e and 10.6 Å³; the perfect host's Hf +2.78 e and 9.7 Å³; the perfect host's O -1.39 e and 11.9 Å³", "elastic_dipole_eV": {"HSE06": [29.2, 41.7, 44.4, 2.3, 1.5, 0.0], "DD-r²SCAN": [30.5, 42.8, 45.2, 2.4, 1.9, -0.2], "r²SCAN": [29.8, 41.5, 44.3, 2.7, 1.3, 0.0]}, "relaxation_volume_Å3": {"HSE06": 27.5, "DD-r²SCAN": 26.8, "r²SCAN": 27.5}, "slopes_of_the_formation_energy": {"meV_per_%_of_biaxial_strain": {"(0 0 1)": {"HSE06": -451, "DD-r²SCAN": -462, "r²SCAN": -447}}, "meV_per_%_of_strain_under_uniaxial_stress": {"[1 0 0]": {"HSE06": -97, "DD-r²SCAN": -95, "r²SCAN": -96}}}}, {"charge": -1, "net_spin_μB": 1, "structure_in_HSE06": {"point_group_within_0.04_Å": "1", "in_words": "One Sr has 7 O at 2.33 to 2.51 Å, and lies on a site of Hf, which in the perfect crystal has 7 neighbours at a mean 2.15 Å. One Sr has 7 O at 2.31 to 2.50 Å, and lies on a site of Hf, which in the perfect crystal has 7 neighbours at a mean 2.15 Å. One O lies between the sites, with 1 O at 1.45 Å and 1 Hf at 2.08 Å. A site of O, which in the perfect crystal has 3 neighbours at a mean 2.10 Å, is empty, with 1 Sr at 1.96 Å, 1 Sr at 2.11 Å and 1 Hf at 2.36 Å from its middle. The host's other largest moves are O by 0.48 Å, O by 0.37 Å, O by 0.33 Å and Hf by 0.31 Å. The largest moments, in μB, are 0.57 on O and 0.32 on O.", "nearest_atoms_Å": ["Sr 0.68 -1.38 1.04", "Sr 0.48 1.15 -1.50", "O -1.05 -0.04 0.10", "O -2.47 -0.31 0.18", "Hf -1.92 1.53 1.16", "O -0.80 -2.52 2.40", "O 1.27 -0.92 -2.22", "O 1.91 2.36 -0.11", "O 2.53 -0.25 0.11", "O -1.40 0.05 -2.52", "O 2.10 2.34 -2.84", "O 1.33 -0.39 3.14", "O -0.78 2.72 -2.83", "O 2.02 -2.88 2.40", "O 1.96 -2.96 -0.30", "O -0.81 2.70 -0.12", "O -0.98 -2.62 -0.35", "O 1.96 -2.78 -2.78"]}, "Bader_charges_and_volumes_in_HSE06": "Sr +1.61 e and 14.3 Å³; Sr +1.60 e and 14.3 Å³; O -0.76 e and 10.6 Å³", "elastic_dipole_eV": {"HSE06": [30.0, 42.0, 45.0, 3.6, 0.1, 2.8], "DD-r²SCAN": [31.6, 43.5, 46.3, 4.1, 0.5, 2.7], "r²SCAN": [30.6, 42.2, 45.2, 3.7, 0.1, 2.8]}, "relaxation_volume_Å3": {"HSE06": 27.9, "DD-r²SCAN": 27.5, "r²SCAN": 28.1}, "relaxation_volume_with_the_Fermi_level_at_the_conduction_band_Å3": {"HSE06": 26.5, "DD-r²SCAN": 25.7, "r²SCAN": 26.3}, "slopes_of_the_formation_energy": {"meV_per_%_of_biaxial_strain": {"(0 0 1)": {"HSE06": -458, "DD-r²SCAN": -473, "r²SCAN": -457}}, "meV_per_%_of_strain_under_uniaxial_stress": {"[1 0 0]": {"HSE06": -103, "DD-r²SCAN": -102, "r²SCAN": -100}}}}, {"charge": -2, "net_spin_μB": 0, "structure_in_HSE06": {"point_group_within_0.1_Å": "1", "in_words": "One Sr has 7 O at 2.24 to 2.52 Å, and lies on a site of Hf, which in the perfect crystal has 7 neighbours at a mean 2.15 Å. One Sr has 7 O at 2.31 to 2.50 Å, and lies on a site of Hf, which in the perfect crystal has 7 neighbours at a mean 2.15 Å. One O lies between the sites, with 1 O at 1.45 Å and 1 Hf at 2.08 Å. A site of O, which in the perfect crystal has 3 neighbours at a mean 2.10 Å, is empty, with 1 Sr at 1.94 Å, 1 Sr at 2.12 Å and 1 Hf at 2.36 Å from its middle. The host's other largest moves are O by 0.35 Å, O by 0.32 Å and Hf by 0.32 Å.", "nearest_atoms_Å": ["Sr 0.69 -1.38 1.04", "Sr 0.46 1.18 -1.49", "O -1.05 -0.05 0.10", "O -2.47 -0.33 0.19", "Hf -1.91 1.52 1.15", "O 1.35 -0.71 -2.31", "O -0.78 -2.53 2.40", "O 1.92 2.36 -0.10", "O 2.55 -0.28 0.12", "O 1.35 -0.41 3.13", "O -1.42 0.06 -2.50", "O -0.78 2.74 -2.84", "O 2.12 2.35 -2.84", "O 1.94 -2.95 -0.32", "O -0.83 2.72 -0.10", "O 2.03 -2.89 2.39", "O -0.96 -2.64 -0.36"]}, "Bader_charges_and_volumes_in_HSE06": "Sr +1.60 e and 14.2 Å³; Sr +1.59 e and 14.3 Å³; O -0.76 e and 10.6 Å³", "elastic_dipole_eV": {"HSE06": [29.4, 48.4, 46.8, 4.9, -1.5, 1.3], "DD-r²SCAN": [31.4, 50.2, 48.5, 5.3, -1.4, 1.2], "r²SCAN": [30.2, 48.4, 47.0, 4.9, -1.4, 1.2]}, "relaxation_volume_Å3": {"HSE06": 29.5, "DD-r²SCAN": 29.3, "r²SCAN": 29.8}, "relaxation_volume_with_the_Fermi_level_at_the_conduction_band_Å3": {"HSE06": 26.7, "DD-r²SCAN": 25.7, "r²SCAN": 26.2}, "slopes_of_the_formation_energy": {"meV_per_%_of_biaxial_strain": {"(0 0 1)": {"HSE06": -506, "DD-r²SCAN": -525, "r²SCAN": -505}}, "meV_per_%_of_strain_under_uniaxial_stress": {"[1 0 0]": {"HSE06": -76, "DD-r²SCAN": -75, "r²SCAN": -74}}}}], "levels": [{"transition": "(0/-1)", "above_the_valence_band_eV": {"HSE06": 0.93, "DD-r²SCAN": 1.32, "r²SCAN": 0.3}, "growth_of_its_distance_from_the_valence_band_meV_per_GPa": {"HSE06": 3, "DD-r²SCAN": 4, "r²SCAN": 4}, "growth_of_its_distance_from_the_conduction_band_meV_per_GPa": {"HSE06": 6, "DD-r²SCAN": 7, "r²SCAN": 7}}, {"transition": "(-1/-2)", "above_the_valence_band_eV": {"HSE06": 1.15, "DD-r²SCAN": 1.58, "r²SCAN": 0.48}, "growth_of_its_distance_from_the_valence_band_meV_per_GPa": {"HSE06": 10, "DD-r²SCAN": 11, "r²SCAN": 10}, "growth_of_its_distance_from_the_conduction_band_meV_per_GPa": {"HSE06": -1, "DD-r²SCAN": 0, "r²SCAN": 1}}], "agreement_of_the_methods": "Each of the defect's volumes and slopes has 3 methods. Of the 14 that aren't close to zero, they agree on every sign, and their range is a median 3% of the largest size. They agree on the order of the charges' volumes. With r²SCAN in VASP at 600 eV, on the same lattice, elastic constants and k-points, the relaxation volume of the charge 0 is 28.3 Å³ against 27.5, which differs by 7% of the host's volume per atom. Its dipole's components change by up to 1.2 eV and its principal values by 1.2, of at most 46.0.", "series_in_HSE06": {"hydrostatic_pressure": {"volume_change_%": [-1.5, 0.0, 1.5], "pressure_GPa": [3.48, 0.0, -3.15], "band_gap_eV": [6.121, 6.085, 6.062], "charge_0": {"change_in_formation_energy_meV": [573, 0, -564], "mean_distance_from_Sr_to_its_7_nearest_O_Å": [2.397, 2.412, 2.426]}, "charge_-1": {"change_in_formation_energy_meV": [586, 0, -569], "mean_distance_from_Sr_to_its_7_nearest_O_Å": [2.391, 2.405, 2.42]}, "charge_-2": {"change_in_formation_energy_meV": [623, 0, -598], "mean_distance_from_Sr_to_its_6_nearest_O_Å": [2.362, 2.38, 2.397], "mean_distance_from_Sr_to_its_7_nearest_O_Å": [2.387, 2.4, 2.414]}, "(0/-1)_above_the_valence_band_eV": [0.938, 0.925, 0.92], "(-1/-2)_above_the_valence_band_eV": [1.188, 1.151, 1.122]}, "biaxial_strain_on_(0 0 1)": {"strain_%": [-2.0, -1.0, 0.0, 1.0, 2.0], "stress_GPa": [-10.51, -5.04, 0.0, 4.52, 8.34], "volume_change_per_unit_strain": 1.42, "band_gap_eV": [6.093, 6.098, 6.085, 6.081, 6.102], "rise_of_the_valence_top_beyond_its_mean_slope_meV": [17, -2, 0, -3, -18], "charge_0": {"change_in_formation_energy_meV": [870, 445, 0, -452, -891], "mean_distance_from_Sr_to_its_7_nearest_O_Å": [2.384, 2.397, 2.412, 2.426, 2.442]}, "charge_-1": {"change_in_formation_energy_meV": [870, 454, 0, -454, -884], "mean_distance_from_Sr_to_its_7_nearest_O_Å": [2.38, 2.393, 2.405, 2.42, 2.433]}, "charge_-2": {"change_in_formation_energy_meV": [940, 500, 0, -498, -966], "mean_distance_from_Sr_to_its_6_nearest_O_Å": [2.348, 2.363, 2.38, 2.397, 2.415], "mean_distance_from_Sr_to_its_7_nearest_O_Å": [2.38, 2.389, 2.4, 2.412, 2.425]}, "(0/-1)_above_the_valence_band_eV": [0.925, 0.935, 0.925, 0.923, 0.932], "(-1/-2)_above_the_valence_band_eV": [1.221, 1.197, 1.151, 1.108, 1.07]}, "uniaxial_stress_along_[1 0 0]": {"strain_%": [-1.0, 0.0, 1.0], "stress_GPa": [-3.36, 0.0, 3.11], "volume_change_per_unit_strain": 0.54, "band_gap_eV": [6.071, 6.085, 6.102], "charge_0": {"change_in_formation_energy_meV": [93, 0, -99], "mean_distance_from_Sr_to_its_7_nearest_O_Å": [2.406, 2.412, 2.417]}, "charge_-1": {"change_in_formation_energy_meV": [98, 0, -103], "mean_distance_from_Sr_to_its_7_nearest_O_Å": [2.401, 2.405, 2.41]}, "charge_-2": {"change_in_formation_energy_meV": [69, 0, -74], "mean_distance_from_Sr_to_its_6_nearest_O_Å": [2.376, 2.38, 2.384], "mean_distance_from_Sr_to_its_7_nearest_O_Å": [2.395, 2.4, 2.405]}, "(0/-1)_above_the_valence_band_eV": [0.93, 0.925, 0.921], "(-1/-2)_above_the_valence_band_eV": [1.123, 1.151, 1.18]}}, "run_times": ["HSE06 relaxation and search for lower states of the perfect supercell, in our DFT code (144 atoms): 43 s on one H200.", "HSE06 relaxation and search for lower states, in our DFT code, 3 runs (144 atoms): 47 to 66 s each on one H100.", "HSE06 relaxations and searches for lower states under strain of the perfect supercell, in our DFT code, 3 runs (144 atoms): 71 to 142 s each on one H200.", "HSE06 relaxations and searches for lower states under strain, in our DFT code, 3 runs (144 atoms): 288 to 310 s each on one H100.", "DD-r²SCAN relaxation and search for lower states of the perfect supercell, in our DFT code (144 atoms): 57 s on one H100.", "DD-r²SCAN relaxation and search for lower states, in our DFT code, 3 runs (144 atoms): 55 to 88 s each on one H100.", "r²SCAN relaxation and search for lower states of the perfect supercell, in our DFT code (144 atoms): 171 s on 16 vCPUs (AMD EPYC).", "r²SCAN relaxation and search for lower states, in our DFT code, 3 runs (144 atoms): 264 to 621 s each on 16 vCPUs (AMD EPYC 9755, Intel Xeon 6975P-C)."]}